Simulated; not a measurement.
{"title": "On AlN(0001), with three F for every four top Al atoms, one Al atom takes 3 acac in exchange for the surface's halide", "sort": "ligand exchange", "series": [{"series": "On fluorides and fluorinated surfaces, a metal atom takes 3 acac in exchange for the surface's halide", "what_changes": "the surface", "here": "AlN(0001), with three F for every four top Al atoms"}, {"series": "On AlN(0001), with three F for every four top Al atoms, one Al atom takes 3 of an anionic ligand in exchange for the surface's halide", "what_changes": "the ligand", "here": "acac"}, {"series": "On AlN(0001), with three F for every four top Al atoms, one Al atom takes one acac after another", "what_changes": "their number", "here": 3}, {"series": "On fluorides and fluorinated surfaces, a metal atom takes as many acac as its valence", "what_changes": "the surface", "here": "AlN(0001), with three F for every four top Al atoms"}], "method": "The structures were to be converged with r²SCAN+rVV10 on a slab, in the DFT code, after any search for them with a learned potential.", "no_result": "In 144 relaxations, from the site as it was prepared, the potential found no minimum for the Al atom with 3 acac on it, or for a state on the way to it. Most often a ligand was no longer bonded to the reacting atom.", "run_times": ["r²SCAN+rVV10 relaxation, with the learned potential PET-MAD choosing the steps (152 atoms): 116 s on 16 vCPUs (AMD EPYC).", "r²SCAN+rVV10 single point, with a search for lower electronic states (152 atoms): 214 s on 16 vCPUs (AMD EPYC).", "search for low forms with the learned potential PET-MAD and D3(BJ), 3 runs (152 to 165 atoms): 1,656 to 4,110 s each on 16 vCPUs (AMD EPYC, Intel Xeon).", "rev-vdW-DF2 single point, with a search for lower electronic states (152 atoms): 305 s on 16 vCPUs (Intel Xeon).", "RPBE single point, with a search for lower electronic states (152 atoms): 114 s on 16 vCPUs (AMD EPYC).", "HSE06-D3(BJ) single point, with a search for lower electronic states (152 atoms): 786 s on 16 vCPUs (AMD EPYC).", "ωB97M-V single point, with a search for lower electronic states (152 atoms): 5,184 s on 16 vCPUs (Intel Xeon).", "search for a molecule's low forms with the learned potential OrbMol-v2, 4 runs (2 to 29 atoms): 16 to 932 s each on 8 vCPUs (AMD EPYC).", "r²SCAN+rVV10 relaxation of a molecule in the DFT code, with the learned potential OrbMol-v2 choosing the steps, 4 runs (2 to 29 atoms): 12 to 823 s each on 16 vCPUs (AMD EPYC).", "r²SCAN+rVV10 single point of a molecule in the DFT code, with a search for lower electronic states, 3 runs (2 to 16 atoms): 32 to 53 s each on 8 vCPUs (AMD EPYC).", "rev-vdW-DF2 single point of a molecule in the DFT code, with a search for lower electronic states, 3 runs (2 to 16 atoms): 18 to 34 s each on 8 vCPUs (AMD EPYC).", "RPBE single point of a molecule in the DFT code, with a search for lower electronic states, 3 runs (2 to 16 atoms): 9 to 20 s each on 8 vCPUs (AMD EPYC).", "HSE06-D3(BJ) single point of a molecule in the DFT code, with a search for lower electronic states, 3 runs (15 to 29 atoms): 13 to 19 s each on one H200.", "ωB97M-V single point of a molecule in the DFT code, with a search for lower electronic states, 3 runs (15 to 29 atoms): 21 to 29 s each on one H200.", "HSE06-D3(BJ) single point of a molecule in the DFT code, with a search for lower electronic states (2 atoms): 19 s on 8 vCPUs (AMD EPYC).", "ωB97M-V single point of a molecule in the DFT code, with a search for lower electronic states (2 atoms): 66 s on 8 vCPUs (AMD EPYC).", "r²SCAN+rVV10 single point of a molecule in the DFT code, with a search for lower electronic states (29 atoms): 47 s on 16 vCPUs (AMD EPYC).", "rev-vdW-DF2 single point of a molecule in the DFT code, with a search for lower electronic states (29 atoms): 32 s on 16 vCPUs (AMD EPYC).", "RPBE single point of a molecule in the DFT code, with a search for lower electronic states (29 atoms): 17 s on 16 vCPUs (AMD EPYC)."]}